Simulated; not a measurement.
{"formula": "Y6RhS4", "space_group": "Cmcm", "property": "magnetic ground state among collinear orders", "method": {"name": "r²SCAN", "program": "dft", "known_error": "On metals with no moment on V to Ni or in an f shell in our tests, it told rightly whether a magnet has a net moment or is an antiferromagnet in 4 of 7, gave moments to 7 of 18 that have no magnetic order, and made weak magnets' moments several times too large. Its competing phases and elements may have used any of our builds. Put on one zero, their energies agreed within 0.13 meV per atom in nine of ten, but about one magnetic run in fifty ended in another state."}, "notes": ["The moments are spins alone, and a site's is that within a sphere whose radius is about 0.4 of its atom's shortest bond.", "A label such as Y2 counts that element's sites, in the structure's order.", "The polarisation is averaged over about 0.1 eV.", "This is the lowest state found from two collinear starts."], "caution": "Some of these results are doubtful; see the notes after them.", "values": {"magnetic_order": "ferromagnetic", "kind_of_order_is_decided_in_this_method": false, "net_moment_μB_per_formula_unit": 0.44, "magnetisation_T": 0.021, "site_moments_μB": {"Y2": 0.03, "Y4": 0.04, "Rh": 0.04}, "spin_polarisation_at_fermi_level_percent": 1}, "structure": {"cell": {"a": 3.839, "b": 12.903, "c": 20.159}, "sites": [["Y", "4a", 0, 0, 0], ["Y", "4c", 0, 0.1763, 0.25], ["Y", "8f", 0, 0.273, 0.5883], ["Y", "8f", 0, 0.4407, 0.1665], ["Rh", "4c", 0, 0.8309, 0.25], ["S", "8f", 0, 0.0856, 0.1236], ["S", "8f", 0, 0.36, 0.0384]], "relaxed_in": "r²SCAN", "starting_structure": "a guess, made by putting other elements into another crystal's structure, and relaxing or resizing it with learned potentials"}, "ground_state": {"method": "r²SCAN", "program": "dft", "energy_above_hull_meV_per_atom": 0}, "notes_on_the_results": {"notes": ["The magnetic order is undecided, since no order with opposed spins was tried. The values are for parallel spins. DFT often gives a metal weak moments that the real one lacks, so this one's may not be real."]}}